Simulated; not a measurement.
{"property": "segregation of a dopant, solute or vacancy to a planar fault", "host": "SiC", "host_structure": "4H", "fault": "triple Shockley stacking fault (5,3) on (0 0 0 1)", "guest": "S on a site of C, neutral", "series": ["Guests on sites of C at the triple Shockley stacking fault (5,3) on (0 0 0 1) in 4H-SiC"], "definition": "A segregation energy is that of the cell with the guest at a site, less that with it at the reference, 14.2 Å from the fault's middle. A negative one means that the fault binds the guest. The fault's numbers are Zhdanov's, counted towards the Si face. The record is for this charge alone, which needn't be the stable one. The perfect crystal has two unlike sites, and the reference is the lower, which is hexagonal. Far from the fault the cubic one lies 0.069 eV higher in r²SCAN, and that much of such a site's energy isn't the fault's doing.", "method": "r²SCAN in VASP 6.6.1, with plane waves and PAW, in a fixed periodic cell of 288 sites, in which the faults lie 30 Å apart and the guest 10.7 Å from its images. The learned potential PET-MAD, which knows no charge, relaxed 24 starts, with the guest or its neighbours pushed off each site. r²SCAN relaxed every atom, from each ideal site, and from six pushes of the guest or a neighbour, shaken and without symmetry. It took the PAW files C, Si and S, and our own optimiser moved the atoms. Any Bader charges are critic2's, on VASP's grid, and any moments are within the PAW spheres. The plane waves had a cutoff of 500 eV, with Gaussian smearing of 0.01 eV, and energies are taken to zero width. The k-mesh was 2×2×1, shifted off Γ. Each final structure was run with and without spin, unless it had closed shells and a gap of over 0.4 eV, and the lower state kept. HSE06 and PBEsol repeated the main sites as single points on r²SCAN's structures, at 500 and 500 eV. The structures were scaled by 1.001 for PBEsol, which brings the pure host to that functional's own volume. HSE06 began from r²SCAN's spin, at the one k-point (¼, ¼, ¼) and with a coarser grid for the orbitals, and its energies add r²SCAN's change from those to its own mesh and grid. There is no spin–orbit coupling, and no vibration or temperature. Neighbours are listed out to 2.30 Å, or to 1.22 times the nearest one's distance if that is more. The clean fault's and the perfect crystal's values are from smaller cells, with their own meshes and cutoffs.", "known_errors": "No segregation energy has been checked against a measurement. Wider or longer cells moved ten guests' energies by 0.003 eV (3%) on average, and at most by 0.019. A search with about three times the starts, and harder shakes, changed one of 32 cases drawn at random by over 0.01 eV: an interstitial H, by 0.08. None of those guests had a lone pair. Any checks and tests that are quoted were made in another program, our DFT code, on like cells. On 33 cases in semiconductors, the two programs' segregation energies differed on average by 0.005 eV (2%) in r²SCAN and 0.004 (2%) in HSE06, and at most by 0.04 of 1.5 eV.", "doubts": ["Some of these results are doubtful; see the notes after them."], "lowest_site_near_the_fault": {"height_ang": -4.09}, "sites": [{"height_ang": 0.94, "r2SCAN": {"without_the_guest": {"stacking": "cubic", "neighbours_ang": "4 Si at 1.885"}, "neighbours_ang": "3 Si at 2.185, 1 Si at 2.205", "move_off_the_site_ang": 0.02, "bader_charge_e": -1.6, "gap_on_a_mesh_that_misses_the_band_edges_eV": 0.0}}, {"height_ang": -1.58, "r2SCAN": {"without_the_guest": {"stacking": "cubic", "neighbours_ang": "3 Si at 1.883, 1 Si at 1.888"}, "neighbours_ang": "3 Si at 2.184, 1 Si at 2.192", "move_off_the_site_ang": 0.0, "bader_charge_e": -1.6, "gap_on_a_mesh_that_misses_the_band_edges_eV": 0.0}}, {"height_ang": 3.46, "r2SCAN": {"without_the_guest": {"stacking": "hexagonal", "neighbours_ang": "3 Si at 1.883, 1 Si at 1.893"}, "neighbours_ang": "3 Si at 2.196, 1 Si at 2.223", "move_off_the_site_ang": 0.02, "bader_charge_e": -1.6, "gap_on_a_mesh_that_misses_the_band_edges_eV": 0.0}}, {"height_ang": -4.09, "r2SCAN": {"without_the_guest": {"stacking": "cubic", "neighbours_ang": "3 Si at 1.883, 1 Si at 1.888"}, "neighbours_ang": "4 Si at 2.186", "move_off_the_site_ang": 0.01, "bader_charge_e": -1.6, "gap_on_a_mesh_that_misses_the_band_edges_eV": 0.0}}, {"height_ang": 13.52, "r2SCAN": {"without_the_guest": {"stacking": "cubic", "neighbours_ang": "4 Si at 1.885"}, "neighbours_ang": "1 Si at 2.197, 3 Si at 2.203", "move_off_the_site_ang": 0.02, "bader_charge_e": -1.6, "gap_on_a_mesh_that_misses_the_band_edges_eV": 0.0}}, {"height_ang": -14.15, "role": "the reference", "stands_at_eV": 0.0, "r2SCAN": {"without_the_guest": {"stacking": "hexagonal", "neighbours_ang": "3 Si at 1.883, 1 Si at 1.892"}, "neighbours_ang": "3 Si at 2.161, 1 Si at 2.487", "move_off_the_site_ang": 0.07, "bader_charge_e": -1.6, "gap_on_a_mesh_that_misses_the_band_edges_eV": 0.24}}], "relaxation_volume_at_the_reference_from_the_cell's_pressure_r2SCAN_ang3": 11.2, "clean_fault_r2SCAN": {"energy_mJ_per_m2": -3.8, "expansion_along_the_normal_ang": -0.014, "volume_for_each_site_ang3": 10.31}, "perfect_crystal_r2SCAN": {"space_group": "P6_3mc (186)", "unstrained_cell_to_which_the_indices_refer": {"a_ang": 3.076, "b_ang": 3.076, "c_ang": 10.071, "alpha": 90.0, "beta": 90.0, "gamma": 120.0}, "bulk_modulus_at_fixed_shape_and_sites_GPa": 228, "unstrained_gap_on_its_own_denser_mesh_eV": 2.61}, "structures_r2SCAN": {"about": "The atoms are those nearest the guest, in Å from it, with z along the fault's normal.", "cell_ang": [[9.228, -5.328, 0.0], [0.0, 10.655, 0.0], [-1.538, -0.888, 30.199]], "at_a_height_of_0.94_ang": ["S 0.000 0.000 0.000", "Si -1.781 1.024 0.745", "Si -0.003 -2.054 0.745", "Si 1.778 1.027 0.746", "Si 0.002 0.001 -2.205", "C -1.558 -0.900 -2.527", "C 0.004 1.806 -2.526", "C 1.566 -0.899 -2.526", "C 1.555 -2.690 0.020", "C -1.552 2.692 0.020", "C 1.552 2.694 0.016", "C 3.109 -0.003 0.016", "C -3.110 -0.004 0.017", "C -1.558 -2.692 0.017", "C 1.549 0.895 2.576", "C -1.564 0.894 2.577", "C -0.008 -1.801 2.577", "Si -0.006 -0.003 3.178"], "at_the_reference": ["S 0.000 0.000 0.000", "Si 0.058 0.034 -2.159", "Si 1.803 -0.976 0.684", "Si 0.056 2.049 0.684", "Si -2.029 -1.171 0.833", "C -1.461 -2.689 -0.068", "C -3.059 0.079 -0.068", "C -1.461 -0.844 2.563", "C 1.613 -0.865 2.513", "C 0.058 1.830 2.513", "C 1.619 -2.659 -0.032", "C -1.494 2.732 -0.032", "C -1.495 -0.863 -2.594", "C 1.606 2.725 -0.032", "C 3.163 0.029 -0.032", "C 1.611 -0.866 -2.588", "C 0.055 1.829 -2.588"]}, "notes_on_the_results": {"doubts": ["At some sites the cell has almost no gap, so a level is partly filled, and the guest needn't have the cell's charge.", "The lowest form found isn't the same at every site, so a lower one may have been missed at some.", "The guest or a neighbour lies off its site at the reference, and some sites have another form or direction, which feels its images differently. In five such cases, our DFT code's r²SCAN energies in a cell with twice the sites differed by 0.01 to 0.04 eV (2 to 28%) at the main site, and by up to 0.09 eV at others."]}, "run_times": ["r²SCAN relaxation of the perfect crystal, in VASP (8 atoms): 614 s on 16 vCPUs (AMD EPYC).", "r²SCAN relaxation of a fault, with single points of it and of the perfect crystal, in VASP (24 atoms): 585 s on 32 vCPUs (AMD EPYC).", "a search of a guest's sites and forms on the learned potential PET-MAD (288 atoms): 229 s on 16 vCPUs (AMD EPYC).", "r²SCAN runs of the wide cell without a guest, in VASP, 2 runs (288 atoms): 1,053 to 6,563 s each on 32 vCPUs (AMD EPYC).", "r²SCAN relaxation and single point of a guest at one site, in VASP, 42 runs (288 atoms): 4,949 to 16,034 s each on 32 vCPUs (AMD EPYC, Intel Xeon).", "HSE06 single points on r²SCAN's structures, in VASP, 4 runs (288 atoms): 2,539 to 3,539 s each on 32 vCPUs (AMD EPYC).", "PBEsol search for the perfect crystal's volume, in VASP (8 atoms): 41 s on 16 vCPUs (AMD EPYC).", "PBEsol single points on r²SCAN's structures, in VASP, 4 runs (288 atoms): 2,042 to 5,042 s each on 32 vCPUs (AMD EPYC)."]}